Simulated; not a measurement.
{"formula": "Mg4P6ON12", "space_group": "I-43m", "property": "Raman spectrum", "method": {"name": "harmonic modes at Γ, from force constants, Born charges and Raman tensors by perturbation theory in r²SCAN, with Placzek's formula for a powder's areas at 532 nm and 300 K, off resonance", "program": "The DFT code, with our own scripts for the modes, their symmetries and their areas", "known_error": "In our tests on 40 insulators, half of 110 measured Raman lines were met within 1.4%, and nine in ten within 7%; the line of largest area was the one that is measured strongest in 8 of 10 crystals (whose spectra we took from memory), and no efficiency was set against a measured one."}, "notes": ["Strongest means of largest area. Widths aren't calculated, and a narrow line may stand taller.", "Only a few kinds of bond are examined in naming a mode's motion, so it may also stretch others.", "Stability away from Γ wasn't calculated.", "The remaining notes are on the crystal's structure and ground state.", "The gap in r²SCAN is typically 20 to 30% too narrow, by our tests."], "values": {"lines_allowed_by_symmetry": 18, "strongest_line_cm-1": 745, "strongest_line_percent_of_area": 49, "strongest_line_efficiency_1e-9_per_cm_per_sr": 79, "total_efficiency_1e-9_per_cm_per_sr": 160, "lines": [{"frequency_cm-1": 233, "symmetry": "T2", "area_percent_of_strongest": "<1", "kinetic_energy_and_motion": "N 50%, Mg 34%"}, {"frequency_cm-1": 275, "symmetry": "T2", "area_percent_of_strongest": "<1", "kinetic_energy_and_motion": "Mg 60%, N 20%"}, {"frequency_cm-1": 290, "symmetry": "E", "area_percent_of_strongest": "<1", "kinetic_energy_and_motion": "Mg 95%"}, {"frequency_cm-1": 315, "symmetry": "T2", "area_percent_of_strongest": 3, "kinetic_energy_and_motion": "Mg 47%, N 38%"}, {"frequency_cm-1": 349, "symmetry": "A1", "area_percent_of_strongest": 44, "kinetic_energy_and_motion": "Mg 71%, N 29%"}, {"frequency_cm-1": 406, "symmetry": "T2", "area_percent_of_strongest": 18, "kinetic_energy_and_motion": "O 68%, N 17%"}, {"frequency_cm-1": 408, "symmetry": "E", "area_percent_of_strongest": "<1", "kinetic_energy_and_motion": "N 76%, P 23%"}, {"frequency_cm-1": 460, "symmetry": "T2", "area_percent_of_strongest": 16, "kinetic_energy_and_motion": "N 69%"}, {"frequency_cm-1": 461, "symmetry": "A1", "area_percent_of_strongest": 10, "kinetic_energy_and_motion": "N 75%, Mg 25%"}, {"frequency_cm-1": 576, "symmetry": "T2", "area_percent_of_strongest": 3, "kinetic_energy_and_motion": "P 53%, N 44%"}, {"frequency_cm-1": 595, "symmetry": "T2", "area_percent_of_strongest": "<1", "kinetic_energy_and_motion": "P 47%, N 44%"}, {"frequency_cm-1": 673, "symmetry": "E", "area_percent_of_strongest": "<1", "kinetic_energy_and_motion": "N 55%, P 42%"}, {"frequency_cm-1": 745, "symmetry": "A1", "area_percent_of_strongest": 100, "kinetic_energy_and_motion": "N 96%"}, {"frequency_cm-1": 791, "symmetry": "E", "area_percent_of_strongest": 3, "kinetic_energy_and_motion": "N 78%, P 21%; stretches P–N"}, {"frequency_cm-1": 876, "symmetry": "T2", "area_percent_of_strongest": "<1", "kinetic_energy_and_motion": "P 55%, N 45%; stretches P–N"}, {"frequency_cm-1": 927, "symmetry": "T2", "area_percent_of_strongest": 3, "kinetic_energy_and_motion": "N 54%, P 46%; stretches P–N"}, {"frequency_cm-1": 1031, "symmetry": "T2", "area_percent_of_strongest": 1, "kinetic_energy_and_motion": "N 83%, P 17%; stretches P–N"}, {"frequency_cm-1": 1120, "symmetry": "E", "area_percent_of_strongest": 3, "kinetic_energy_and_motion": "N 88%; stretches P–N"}], "optical_modes_by_where_symmetry_allows_them": {"Raman": "3A1 + 5E", "Raman and infrared": "10T2", "neither Raman nor infrared": "2A2 + 7T1"}, "mean_electronic_permittivity": 3.64}, "structure": {"cell": {"a": 8.091}, "sites": [["Mg", "8c", 0.1487, 0.1487, 0.1487], ["P", "12d", 0.25, 0.5, 0], ["O", "2a", 0, 0, 0], ["N", "24g", 0.139, 0.139, 0.4056]], "relaxed_in": "r²SCAN", "starting_structure": "a guess, made by putting other elements into another crystal's structure, and relaxing or resizing it with learned potentials"}, "ground_state": {"method": "r²SCAN", "program": "dft", "energy_above_hull_meV_per_atom": 0, "magnetic_order": "none"}, "notes_on_the_results": {"notes": ["In the vibration at 745 cm⁻¹, with the largest move of an atom taken as 0.1 Å, the first-order changes of length include +0.05 Å for P–N (1.63 Å long), −0.11 Å for Mg–N (2.08 Å long) and +0.03 Å for Mg–O (2.08 Å long).", "Polar modes are given at their transverse frequencies, with only the Raman area that is scattered within about 15 cm⁻¹ of those. Their longitudinal and oblique waves scatter at other frequencies, up to 1178 cm⁻¹, and are left out of the lines, the total and the shares."]}, "run_times": {"this_property": ["r²SCAN DFPT Γ-point phonons, permittivity and Born charges with their ground state (23 atoms, 32 k-points, further k-points of its own for the field's response): 23 s on 16 vCPUs (AMD EPYC).", "r²SCAN DFPT Raman tensors and χ⁽²⁾ with their ground state (23 atoms, 3×3×3 k-mesh, further k-points of its own for the field's response): 57 s on 16 vCPUs (Intel Xeon).", "Together these used 21 vCPU-minutes."]}}